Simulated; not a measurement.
{"formula": "LaMgGaGe2", "space_group": "P3m1", "property": "orbital make-up of the electronic states", "method": {"name": "r²SCAN, with Löwdin's projections of the states", "program": "our DFT code", "known_error": "In our tests on 61 crystals, our DFT code and VASP agreed within 0.05 eV on a centre and 1 point on a share nine times in ten, but another choice of orbitals often changes a share by 10 to 60% of itself, and typically moves a centre by 0.1 eV, or by 0.3 for an early metal's d and 0.7 for a metal's p."}, "notes": ["Our DFT code projects the states on free atoms' orbitals, made orthogonal by Löwdin's method, and our own script averages over energy, so counts and shares are approximate.", "A shell's centre is the mean energy of the middle 80% of its filled states, over all its element's atoms, and its marks are the means around their 10% and 90% points. Its count includes its share of the bonds, so a formally empty shell has one too.", "Energies are from the Fermi level, and states are counted down to −12 eV, or −17 for La 5d, Ga 4s, Ga 4p, Ge 4s and Ge 4p. A shell may have gaps between its marks, so its centre is a mean and needn't be a level. Weight in a distant band can pull a mark far out, and the centre too.", "Densities of states are of both spins, and are converged to about 5%, except beside narrow peaks and in dips. Those at the Fermi level are averaged over about 0.1 eV, so beside a steep edge they take in its tail.", "The rest of the states lies in shells that aren't named, such as most elements' outer s, or in no orbital, as between the atoms. Most metals' empty p shells aren't projected on, so their neighbours' counts and shares take in part of that weight.", "The d shell of La is wide enough to take in part of the neighbours' states, so its weight in the filled states and at the Fermi level can be too high.", "The f shell of La is empty in the free atom, so its count is mixed in from other states, and its weight in the filled states and at the Fermi level depends much on the projection."], "caution": "The crystal's structure or ground state is in some doubt; see the notes after the results.", "values": {"filled_shells": {"La 5d": {"electrons_per_atom": 2.1, "centre_eV": -2.72, "lower_mark_eV": -7.9, "upper_mark_eV": -1.0}, "La 4f": {"electrons_per_atom": 0.2, "centre_eV": -1.57, "lower_mark_eV": -4.8, "upper_mark_eV": -0.5}, "Ga 4s": {"electrons_per_atom": 1.1, "centre_eV": -6.99, "lower_mark_eV": -10.2, "upper_mark_eV": -4.1}, "Ga 4p": {"electrons_per_atom": 2.0, "centre_eV": -3.93, "lower_mark_eV": -9.0, "upper_mark_eV": -1.6}, "Ge 4s": {"electrons_per_atom": 1.4, "centre_eV": -8.57, "lower_mark_eV": -10.1, "upper_mark_eV": -4.8}, "Ge 4p": {"electrons_per_atom": 3.3, "centre_eV": -2.38, "lower_mark_eV": -5.1, "upper_mark_eV": -1.0}}, "states_at_the_fermi_level_per_eV_per_atom": 0.032, "mean_states_per_eV_per_atom_in_ranges_from_the_fermi_level": {"−1.5 to 0 eV": 0.39, "−0.3 to 0 eV": 0.034, "0 to 0.3 eV": 0.13, "0 to 1.5 eV": 0.45}, "shares_at_the_fermi_level_percent": {"Ge 4p": 42, "La 5d": 22, "Ga 4s": 9, "La 4f": 9, "Ga 4p": 6, "Ge 4s": 5, "the rest": 6}, "states_at_the_fermi_level_per_eV_per_atom_of_its_element": {"La 5d": 0.035, "La 4f": 0.015, "Ga 4s": 0.015, "Ga 4p": 0.01, "Ge 4s": 0.004, "Ge 4p": 0.034}}, "structure": {"cell": {"a": 4.365, "c": 7.148}, "sites": [["La", "1a", 0, 0, 0], ["Mg", "1b", "1/3", "2/3", 0.3662], ["Ga", "1c", "2/3", "1/3", 0.6226], ["Ge", "1b", "1/3", "2/3", 0.7488], ["Ge", "1c", "2/3", "1/3", 0.2562]], "relaxed_in": "r²SCAN", "starting_structure": "a guess, made by putting other elements into a structure that a learned potential had relaxed, and scaling its cell"}, "ground_state": {"method": "r²SCAN", "program": "our DFT code", "energy_above_hull_meV_per_atom": 29, "magnetic_order": "none"}, "notes_on_the_results": {"notes": ["Within 1.5 eV of the Fermi level the density of states, per eV and atom and averaged over about 0.1 eV, is highest (0.78) at −1.35 eV. It stays above half of that from −2.88 to −0.78 eV, which reaches beyond those 1.5 eV. Within 1.5 eV of the Fermi level it is lowest (0.020) at −0.05 eV.", "The remaining notes are on the crystal's structure and ground state.", "The ground state's bands, in r²SCAN, touch or overlap only slightly, and that functional can close a real gap."]}, "run_times": {"this_property": ["Our DFT code, r²SCAN single point with density of states (5 atoms, 405 k-points, 2,601-point k-mesh for the density of states): 44 s on 4 vCPUs (AMD EPYC)."]}}